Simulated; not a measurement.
{"series": "Rh clusters on β-Si₃N₄(10-10) with 4.5 NH₂ and 4.5 NH per nm²", "what_changes": "the number of atoms", "about": "These values are gathered from the members' own records, and the series may have further members that aren't given here. A pair of members is compared in the methods that have both. The methods disagree on it if two put it in opposite orders, each by more than any stated margin, and it's otherwise too close to tell if one is within that margin. Signs are counted likewise. A percentage is null where the mean size is within the margin. Agreement between methods doesn't show that they're right.", "quantities": [{"quantity": "heaped less flat, for the whole cluster (positive if flat is lower), in eV", "methods_and_checks": ["Slab DFT in our DFT code, on the lowest flat and heaped clusters that a search with learned potentials and DFT found. Each semilocal method relaxed those, and any hybrid's or VASP's values are single points. A positive binding is a gain. One that breaks or much stretches a bond of the slab counts as reacted, and is used only where no other was found, or where most clusters react. A cluster is heaped if an atom sits on top of others, or stands over 1.2 Å above one and clearly further from the slab, so an upright one counts. Any other is called flat, and can be tilted, puckered or even three-dimensional. Either may be a saddle. This method missed our own marks against measurements. In r²SCAN+rVV10, dimers' binding on metals had a median error of 47% (0.09 eV; always guessing the measured median gives 34%), too strong in 6 of 14, with the right sign in 10 of 11 changes over 0.1 eV. Lone atoms' binding, nearly all on metals, had a median error of 26% (0.53 eV; always guessing the measured median gives 15%), too strong in 21 of 26, with the right sign in 48 of 62 changes over 0.1 eV. Whether the flat cluster of six is the lower gave the observed wetting in 50 of 59 pairs, and wrongly said 'wets' in 9 and 'does not wet' in 0, while guessing that metals alone are wetted gets 50. No nitride, silica or passivated face was among these. The search can miss a form's lowest cluster, and the slab, its mesh or a sheet's cell can be too small. A search of twice the effort from another seed, on 25 random pairs whose surface mostly stays intact, ended over 0.1 eV lower for 8 of 129 structures and as much higher for 1 (by at most 1.2 eV, or 11% of that one's binding against free atoms). It found 6 forms that the first hadn't, and missed 3. With a denser mesh (and a metal one layer thicker) or a wider sheet, the binding per atom of 12 clusters of four against free atoms moved by at most 0.09 eV (2%). Heaped less flat moved by at most 0.11 eV (10% of its mean size), but for one case whose new search missed the lowest heap, by 2.0 eV."], "members": [{"member": "2 atoms", "note": "Its own record lists doubts.", "r²SCAN+rVV10": 0.07, "PBEsol": -0.12, "rev-vdW-DF2": -0.25, "HSE06+D3(BJ)": 0.12}, {"member": "3 atoms", "note": "Its flat form's atoms differ in height by 0.9 Å, so that form isn't a level layer. Its own record lists doubts.", "r²SCAN+rVV10": 0.06, "PBEsol": 0.29, "rev-vdW-DF2": 0.03}, {"member": "5 atoms", "note": "Its own record lists doubts.", "r²SCAN+rVV10": -2.0, "PBEsol": -1.71}], "agreement": {"margin": 0.05, "all methods": {"on_each_member's_sign": {"agree": 1, "disagree": 1, "too_close_to_tell": 1}, "on_each_pair's_order": {"agree": 2, "disagree": 0, "too_close_to_tell": 1}}, "PBEsol against r²SCAN+rVV10": {"on_each_member's_sign": {"agree": 2, "disagree": 1}, "on_each_pair's_order": {"agree": 2, "disagree": 0, "too_close_to_tell": 1}, "mean_difference": 0.11, "mean_absolute_difference_as_percent_of_the_mean_size": 33.3, "mean_absolute_difference_in_changes_between_members_as_percent_of_their_mean_size": 23.2}, "rev-vdW-DF2 against r²SCAN+rVV10": {"on_each_member's_sign": {"agree": 0, "disagree": 1, "too_close_to_tell": 1}, "on_each_pair's_order": {"agree": 0, "disagree": 0, "too_close_to_tell": 1}, "mean_difference": -0.175, "mean_absolute_difference_as_percent_of_the_mean_size": 269.2, "mean_absolute_difference_in_changes_between_members_as_percent_of_their_mean_size": null}}}, {"quantity": "binding of the last atom, against a lone adatom, in eV", "methods_and_checks": ["Slab DFT in our DFT code, on the lowest flat and heaped clusters that a search with learned potentials and DFT found. Each semilocal method relaxed those, and any hybrid's or VASP's values are single points. A positive binding is a gain. One that breaks or much stretches a bond of the slab counts as reacted, and is used only where no other was found, or where most clusters react. A cluster is heaped if an atom sits on top of others, or stands over 1.2 Å above one and clearly further from the slab, so an upright one counts. Any other is called flat, and can be tilted, puckered or even three-dimensional. Either may be a saddle. This method missed our own marks against measurements. In r²SCAN+rVV10, dimers' binding on metals had a median error of 47% (0.09 eV; always guessing the measured median gives 34%), too strong in 6 of 14, with the right sign in 10 of 11 changes over 0.1 eV. Lone atoms' binding, nearly all on metals, had a median error of 26% (0.53 eV; always guessing the measured median gives 15%), too strong in 21 of 26, with the right sign in 48 of 62 changes over 0.1 eV. Whether the flat cluster of six is the lower gave the observed wetting in 50 of 59 pairs, and wrongly said 'wets' in 9 and 'does not wet' in 0, while guessing that metals alone are wetted gets 50. No nitride, silica or passivated face was among these. The search can miss a form's lowest cluster, and the slab, its mesh or a sheet's cell can be too small. A search of twice the effort from another seed, on 25 random pairs whose surface mostly stays intact, ended over 0.1 eV lower for 8 of 129 structures and as much higher for 1 (by at most 1.2 eV, or 11% of that one's binding against free atoms). It found 6 forms that the first hadn't, and missed 3. With a denser mesh (and a metal one layer thicker) or a wider sheet, the binding per atom of 12 clusters of four against free atoms moved by at most 0.09 eV (2%). Heaped less flat moved by at most 0.11 eV (10% of its mean size), but for one case whose new search missed the lowest heap, by 2.0 eV."], "members": [{"member": "2 atoms", "note": "Its own record lists doubts.", "r²SCAN+rVV10": 0.84, "PBEsol": 0.75, "rev-vdW-DF2": 1.11, "HSE06+D3(BJ)": 0.54}, {"member": "3 atoms", "note": "Its flat form's atoms differ in height by 0.9 Å, so that form isn't a level layer. Its own record lists doubts.", "r²SCAN+rVV10": 1.91, "PBEsol": 1.56, "rev-vdW-DF2": 1.74}, {"member": "4 atoms", "note": "Its flat form's atoms differ in height by 0.9 Å, so that form isn't a level layer. Its own record lists doubts.", "r²SCAN+rVV10": 2.33, "PBEsol": 2.65, "rev-vdW-DF2": 2.7}, {"member": "5 atoms", "note": "Its own record lists doubts.", "r²SCAN+rVV10": 2.05, "PBEsol": 1.77, "rev-vdW-DF2": 2.03}, {"member": "6 atoms", "note": "In HSE06+D3(BJ) and PBEsol a structure is from another search. Its own record lists doubts.", "r²SCAN+rVV10": 2.2, "PBEsol": 2.31, "rev-vdW-DF2": 2.3}], "agreement": {"margin": 0.05, "all methods": {"on_each_member's_sign": {"agree": 5, "disagree": 0}, "on_each_pair's_order": {"agree": 10, "disagree": 0}}, "PBEsol against r²SCAN+rVV10": {"on_each_member's_sign": {"agree": 5, "disagree": 0}, "on_each_pair's_order": {"agree": 10, "disagree": 0}, "mean_difference": -0.058, "mean_absolute_difference_as_percent_of_the_mean_size": 12.3, "mean_absolute_difference_in_changes_between_members_as_percent_of_their_mean_size": 52.9}, "rev-vdW-DF2 against r²SCAN+rVV10": {"on_each_member's_sign": {"agree": 5, "disagree": 0}, "on_each_pair's_order": {"agree": 10, "disagree": 0}, "mean_difference": 0.11, "mean_absolute_difference_as_percent_of_the_mean_size": 10.0, "mean_absolute_difference_in_changes_between_members_as_percent_of_their_mean_size": 41.9}}}, {"quantity": "energy per atom over the bulk metal, in eV", "methods_and_checks": ["Slab DFT in our DFT code, on the lowest flat and heaped clusters that a search with learned potentials and DFT found. Each semilocal method relaxed those, and any hybrid's or VASP's values are single points. A positive binding is a gain. One that breaks or much stretches a bond of the slab counts as reacted, and is used only where no other was found, or where most clusters react. A cluster is heaped if an atom sits on top of others, or stands over 1.2 Å above one and clearly further from the slab, so an upright one counts. Any other is called flat, and can be tilted, puckered or even three-dimensional. Either may be a saddle. This method missed our own marks against measurements. In r²SCAN+rVV10, dimers' binding on metals had a median error of 47% (0.09 eV; always guessing the measured median gives 34%), too strong in 6 of 14, with the right sign in 10 of 11 changes over 0.1 eV. Lone atoms' binding, nearly all on metals, had a median error of 26% (0.53 eV; always guessing the measured median gives 15%), too strong in 21 of 26, with the right sign in 48 of 62 changes over 0.1 eV. Whether the flat cluster of six is the lower gave the observed wetting in 50 of 59 pairs, and wrongly said 'wets' in 9 and 'does not wet' in 0, while guessing that metals alone are wetted gets 50. No nitride, silica or passivated face was among these. The search can miss a form's lowest cluster, and the slab, its mesh or a sheet's cell can be too small. A search of twice the effort from another seed, on 25 random pairs whose surface mostly stays intact, ended over 0.1 eV lower for 8 of 129 structures and as much higher for 1 (by at most 1.2 eV, or 11% of that one's binding against free atoms). It found 6 forms that the first hadn't, and missed 3. With a denser mesh (and a metal one layer thicker) or a wider sheet, the binding per atom of 12 clusters of four against free atoms moved by at most 0.09 eV (2%). Heaped less flat moved by at most 0.11 eV (10% of its mean size), but for one case whose new search missed the lowest heap, by 2.0 eV."], "members": [{"member": "2 atoms", "note": "Its own record lists doubts.", "r²SCAN+rVV10": 3.35, "PBEsol": 3.34, "rev-vdW-DF2": 3.21}, {"member": "3 atoms", "note": "Its flat form's atoms differ in height by 0.9 Å, so that form isn't a level layer. Its own record lists doubts.", "r²SCAN+rVV10": 2.85, "PBEsol": 2.94, "rev-vdW-DF2": 2.82}, {"member": "4 atoms", "note": "Its flat form's atoms differ in height by 0.9 Å, so that form isn't a level layer. Its own record lists doubts.", "r²SCAN+rVV10": 2.5, "PBEsol": 2.47, "rev-vdW-DF2": 2.38}, {"member": "5 atoms", "note": "Its own record lists doubts.", "r²SCAN+rVV10": 2.34, "PBEsol": 2.37, "rev-vdW-DF2": 2.25}, {"member": "6 atoms", "note": "In HSE06+D3(BJ) and PBEsol a structure is from another search. Its own record lists doubts.", "r²SCAN+rVV10": 2.21, "PBEsol": 2.21, "rev-vdW-DF2": 2.12}], "agreement": {"margin": 0.04, "all methods": {"on_each_member's_sign": {"agree": 5, "disagree": 0}, "on_each_pair's_order": {"agree": 10, "disagree": 0}}, "PBEsol against r²SCAN+rVV10": {"on_each_member's_sign": {"agree": 5, "disagree": 0}, "on_each_pair's_order": {"agree": 10, "disagree": 0}, "mean_difference": 0.016, "mean_absolute_difference_as_percent_of_the_mean_size": 1.2, "mean_absolute_difference_in_changes_between_members_as_percent_of_their_mean_size": 10.0}, "rev-vdW-DF2 against r²SCAN+rVV10": {"on_each_member's_sign": {"agree": 5, "disagree": 0}, "on_each_pair's_order": {"agree": 10, "disagree": 0}, "mean_difference": -0.094, "mean_absolute_difference_as_percent_of_the_mean_size": 3.5, "mean_absolute_difference_in_changes_between_members_as_percent_of_their_mean_size": 9.0}}}]}